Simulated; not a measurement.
{"formula": "SrMn5As3", "space_group": "Cmcm", "property": "altermagnetism and spin splitting", "method": {"name": "r²SCAN", "program": "dft", "known_error": "Its classing of a given order agreed with a second analysis for all 137 antiferromagnets in our tests, so it is as sure as the calculated order and structure."}, "notes": ["The remaining notes are on the crystal's structure and ground state.", "r²SCAN can give a metal moments that are too large, or that the real one lacks, and can choose the wrong order.", "r²SCAN's large moments on Mn made several metals' volumes over 5% too large in our tests."], "values": {"is_altermagnet": false, "largest_spin_moment_within_a_sphere_μB": 3.7, "best_other_order_less_best_altermagnet_meV_per_magnetic_atom": -75}, "structure": {"cell": {"a": 4.049, "b": 13.157, "c": 12.271}, "sites": [["Sr", "4c", 0, 0.1605, 0.25], ["Mn", "4a", 0, 0, 0], ["Mn", "8f", 0, 0.1923, 0.556], ["Mn", "8f", 0, 0.4429, 0.1418], ["As", "4c", 0, 0.8795, 0.25], ["As", "8f", 0, 0.3782, 0.5533]], "relaxed_in": "r²SCAN", "starting_structure": "a guess, made by putting other elements into another crystal's structure, and relaxing or resizing it with learned potentials"}, "ground_state": {"method": "r²SCAN", "program": "dft", "energy_above_hull_meV_per_atom": 97, "magnetic_order": "antiferromagnetic"}, "notes_on_the_results": {"notes": ["In the calculated order, spins are parallel out to 2.65 Å, and opposed in all of the Mn1–Mn3 pairs at 2.77 Å and in all of the Mn2–Mn2 pairs at 2.88 Å. An element's sites are numbered as they come in the structure. The real crystal's pattern can be another.", "It isn't an altermagnet, since a translation takes one spin's atoms to the other's, which makes the two spins' bands the same at every k-point. Of the orders that were searched, the best altermagnet lies 75 meV per Mn higher. That compares the best order of each sort on the structure and k-points of the search's rougher runs, and so leaves out what each gains by relaxing."]}}